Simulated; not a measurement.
{"series": "Wet etching by HF₂⁻, with 3 further water molecules: MH–H with two M′H₃ groups", "what_changes": "the elements M and M′", "about": "These values are gathered from the members' own records, and the series may have further members that aren't given here. A pair of members is compared in the methods that have both. The methods disagree on it if two put it in opposite orders, each by more than any stated margin, and it's otherwise too close to tell if one is within that margin. Signs are counted likewise. A percentage is null where the mean size is within the margin. Agreement between methods doesn't show that they're right.", "quantities": [{"quantity": "the free-energy barrier at 25 °C, in kJ/mol, as the largest rise from the separate reactants, their complex or an intermediate", "methods_and_checks": ["Each cluster is a free molecule, whose name gives the bond that breaks after a dash, or as atoms 1 and 2 of its SMILES, and one step's rate isn't a film's etch rate. The functionals' values are def2-TZVPD single points by PySCF 2.15.1, in SMD water unless another continuum is named, on B3LYP-D4's structures, which a learned potential proposed, and with B3LYP-D4's vibrations. Any CCSD(T) is Psi4 1.11's DLPNO, with MP2's correction to the basis limit and ωB97M-V's solvation. The separate reactants are the cluster alone, and the etchant with its waters, each at 1 mol/L but for water, which is pure. Every method's barrier is along the path whose top is the lowest found by ωB97M-V, though it may start from a minimum beside that path, and every method's highest free energy is on that same path, which needn't be the lowest by the other methods. These calculations missed their check against measurements. ωB97M-V's barriers are 13 kJ/mol (17%) off on average for molecules in water, and order 49 of 53 clearly different pairs rightly, but its differences are about as far off as the measured ones are large. Against films' etch rates it's 27 kJ/mol (30%) off for Si, Ge and their compounds, and 44 (54%) too low for metals' oxides. It orders only 24 of 35 clear pairs of films rightly, and wrongly makes nitride faster than silica in dilute HF, and Ge slower than Si in H₂O₂."], "members": [{"member": "SiH(SiH₃)₂–H", "note": "Associative.", "ωB97M-V": 86.5, "PBE0-D3(BJ)": 83.7, "r²SCAN-D4": 73.8, "LC-ωPBE-D3(BJ)": 92.7, "CCSD(T)": 99.9, "ωB97M-V in C-PCM": 85.0}, {"member": "SiH(GeH₃)₂–H", "note": "Associative.", "ωB97M-V": 89.6, "PBE0-D3(BJ)": 86.5, "r²SCAN-D4": 75.9, "LC-ωPBE-D3(BJ)": 95.5, "ωB97M-V in C-PCM": 86.8}, {"member": "GeH(SiH₃)₂–H", "note": "Direct.", "ωB97M-V": 144.1, "PBE0-D3(BJ)": 143.1, "r²SCAN-D4": 129.1, "LC-ωPBE-D3(BJ)": 152.3, "CCSD(T)": 166.1, "ωB97M-V in C-PCM": 143.9}, {"member": "GeH(GeH₃)₂–H", "note": "Direct.", "ωB97M-V": 143.2, "PBE0-D3(BJ)": 141.5, "r²SCAN-D4": 127.6, "LC-ωPBE-D3(BJ)": 150.6, "CCSD(T)": 166.6, "ωB97M-V in C-PCM": 144.4}], "agreement": {"margin": 4.0, "all methods": {"on_each_member's_sign": {"agree": 4, "disagree": 0}, "on_each_pair's_order": {"agree": 4, "disagree": 0, "too_close_to_tell": 2}}, "PBE0-D3(BJ) against ωB97M-V": {"on_each_member's_sign": {"agree": 4, "disagree": 0}, "on_each_pair's_order": {"agree": 4, "disagree": 0, "too_close_to_tell": 2}, "mean_difference": -2.15, "mean_absolute_difference_as_percent_of_the_mean_size": 1.9, "mean_absolute_difference_in_changes_between_members_as_percent_of_their_mean_size": 3.3}, "r²SCAN-D4 against ωB97M-V": {"on_each_member's_sign": {"agree": 4, "disagree": 0}, "on_each_pair's_order": {"agree": 4, "disagree": 0, "too_close_to_tell": 2}, "mean_difference": -14.2, "mean_absolute_difference_as_percent_of_the_mean_size": 12.3, "mean_absolute_difference_in_changes_between_members_as_percent_of_their_mean_size": 4.4}, "LC-ωPBE-D3(BJ) against ωB97M-V": {"on_each_member's_sign": {"agree": 4, "disagree": 0}, "on_each_pair's_order": {"agree": 4, "disagree": 0, "too_close_to_tell": 2}, "mean_difference": 6.93, "mean_absolute_difference_as_percent_of_the_mean_size": 6.0, "mean_absolute_difference_in_changes_between_members_as_percent_of_their_mean_size": 3.6}, "ωB97M-V in C-PCM against ωB97M-V": {"on_each_member's_sign": {"agree": 4, "disagree": 0}, "on_each_pair's_order": {"agree": 4, "disagree": 0, "too_close_to_tell": 2}, "mean_difference": -0.825, "mean_absolute_difference_as_percent_of_the_mean_size": 1.2, "mean_absolute_difference_in_changes_between_members_as_percent_of_their_mean_size": 5.9}, "CCSD(T) against ωB97M-V": {"on_each_member's_sign": {"agree": 3, "disagree": 0}, "on_each_pair's_order": {"agree": 2, "disagree": 0, "too_close_to_tell": 1}, "mean_difference": 19.6, "mean_absolute_difference_as_percent_of_the_mean_size": 15.7, "mean_absolute_difference_in_changes_between_members_as_percent_of_their_mean_size": 17.4}}}, {"quantity": "the path's highest free energy above the separate reactants at 25 °C, in kJ/mol", "methods_and_checks": ["Each cluster is a free molecule, whose name gives the bond that breaks after a dash, or as atoms 1 and 2 of its SMILES, and one step's rate isn't a film's etch rate. The functionals' values are def2-TZVPD single points by PySCF 2.15.1, in SMD water unless another continuum is named, on B3LYP-D4's structures, which a learned potential proposed, and with B3LYP-D4's vibrations. Any CCSD(T) is Psi4 1.11's DLPNO, with MP2's correction to the basis limit and ωB97M-V's solvation. The separate reactants are the cluster alone, and the etchant with its waters, each at 1 mol/L but for water, which is pure. Every method's barrier is along the path whose top is the lowest found by ωB97M-V, though it may start from a minimum beside that path, and every method's highest free energy is on that same path, which needn't be the lowest by the other methods. These calculations missed their check against measurements. ωB97M-V's barriers are 13 kJ/mol (17%) off on average for molecules in water, and order 49 of 53 clearly different pairs rightly, but its differences are about as far off as the measured ones are large. Against films' etch rates it's 27 kJ/mol (30%) off for Si, Ge and their compounds, and 44 (54%) too low for metals' oxides. It orders only 24 of 35 clear pairs of films rightly, and wrongly makes nitride faster than silica in dilute HF, and Ge slower than Si in H₂O₂."], "members": [{"member": "SiH(SiH₃)₂–H", "ωB97M-V": 86.5, "PBE0-D3(BJ)": 83.7, "r²SCAN-D4": 73.8, "LC-ωPBE-D3(BJ)": 92.7, "CCSD(T)": 99.9, "ωB97M-V in C-PCM": 85.0}, {"member": "SiH(GeH₃)₂–H", "ωB97M-V": 89.6, "PBE0-D3(BJ)": 86.5, "r²SCAN-D4": 75.9, "LC-ωPBE-D3(BJ)": 95.5, "ωB97M-V in C-PCM": 86.8}, {"member": "GeH(SiH₃)₂–H", "ωB97M-V": 144.1, "PBE0-D3(BJ)": 143.1, "r²SCAN-D4": 129.1, "LC-ωPBE-D3(BJ)": 152.3, "CCSD(T)": 166.1, "ωB97M-V in C-PCM": 143.9}, {"member": "GeH(GeH₃)₂–H", "ωB97M-V": 143.2, "PBE0-D3(BJ)": 141.5, "r²SCAN-D4": 127.6, "LC-ωPBE-D3(BJ)": 150.6, "CCSD(T)": 166.6, "ωB97M-V in C-PCM": 144.4}], "agreement": {"margin": 4.0, "all methods": {"on_each_member's_sign": {"agree": 4, "disagree": 0}, "on_each_pair's_order": {"agree": 4, "disagree": 0, "too_close_to_tell": 2}}, "PBE0-D3(BJ) against ωB97M-V": {"on_each_member's_sign": {"agree": 4, "disagree": 0}, "on_each_pair's_order": {"agree": 4, "disagree": 0, "too_close_to_tell": 2}, "mean_difference": -2.15, "mean_absolute_difference_as_percent_of_the_mean_size": 1.9, "mean_absolute_difference_in_changes_between_members_as_percent_of_their_mean_size": 3.3}, "r²SCAN-D4 against ωB97M-V": {"on_each_member's_sign": {"agree": 4, "disagree": 0}, "on_each_pair's_order": {"agree": 4, "disagree": 0, "too_close_to_tell": 2}, "mean_difference": -14.2, "mean_absolute_difference_as_percent_of_the_mean_size": 12.3, "mean_absolute_difference_in_changes_between_members_as_percent_of_their_mean_size": 4.4}, "LC-ωPBE-D3(BJ) against ωB97M-V": {"on_each_member's_sign": {"agree": 4, "disagree": 0}, "on_each_pair's_order": {"agree": 4, "disagree": 0, "too_close_to_tell": 2}, "mean_difference": 6.93, "mean_absolute_difference_as_percent_of_the_mean_size": 6.0, "mean_absolute_difference_in_changes_between_members_as_percent_of_their_mean_size": 3.6}, "ωB97M-V in C-PCM against ωB97M-V": {"on_each_member's_sign": {"agree": 4, "disagree": 0}, "on_each_pair's_order": {"agree": 4, "disagree": 0, "too_close_to_tell": 2}, "mean_difference": -0.825, "mean_absolute_difference_as_percent_of_the_mean_size": 1.2, "mean_absolute_difference_in_changes_between_members_as_percent_of_their_mean_size": 5.9}, "CCSD(T) against ωB97M-V": {"on_each_member's_sign": {"agree": 3, "disagree": 0}, "on_each_pair's_order": {"agree": 2, "disagree": 0, "too_close_to_tell": 1}, "mean_difference": 19.6, "mean_absolute_difference_as_percent_of_the_mean_size": 15.7, "mean_absolute_difference_in_changes_between_members_as_percent_of_their_mean_size": 17.4}}}]}